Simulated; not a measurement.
{"property": "local vibrational modes of a defect", "host": "α-quartz SiO₂", "formula": "SiO2", "defect": "N on a site of O paired with S on a site of O", "symbol": "N_O–S_O", "charge": "+1", "space_group_of_the_host": "P3_221", "series": ["Local modes of N on a site of O paired with another defect, in α-quartz SiO₂", "Local modes of N_O–S_O in α-quartz SiO₂, by charge", "Local modes of N_O–S_O(+1) across hosts"], "method": "Every value is calculated by DFT, and not measured, in the plane-wave PAW program VASP 6.6.1, and is in the meta-GGA r²SCAN unless it's under another method's name. The cell has 72 sites, on the lattice of r²SCAN in our DFT code, with one mean-value k-point, a cutoff of 500 eV and the PAW files N_GW_new, O_GW_new, S_GW and Si. Its charge has a uniform background, and its forces no correction for that. Each run began with a rough one in PBEsol, from neutral atoms, whose mismatch in charge can set off a BRMIX warning there. The form and spin that it starts from were the lowest at this charge in HSE06, in a search of many sites, shapes and spins in our DFT code, on an earlier build, in which this charge is stable for some Fermi levels. That leaves out states whose carrier spreads into the host's bands. Such a search misses a lower form in about 4% of cases. r²SCAN relaxed that start, and moved the light atom (N#1) by ±0.02 Å along three axes. The other force constants began as the perfect supercell's in r²SCAN, with guessed springs for new bonds. Those that a local mode needs were then calculated, by further moves along it, until at least 95% of it lay along calculated moves. That analysis is by our own code. To compare methods, the screened hybrid HSE06 and the GGAs PBEsol and RPBE were each set to relax the defect in that cell, and to move it there along the highest of those modes, up to three (only the highest of a degenerate set), allowing for a small change in their shape. All keep that one lattice. Each method's own would change its values. There is no dispersion term, spin–orbit coupling, temperature or zero-point expansion of the lattice.", "lab_check": "For modes of heavier atoms, r²SCAN passed a check against 45 measured lines in semiconductors, with none in an oxide. It found no mode for one. Its harmonic values of the rest were 2.0% off on average and 9% at worst, and its changes between defects in one host were 8% off, with the right sign in 269 of the 270 that were over 3%. HSE06 was about 2% off, and PBEsol and RPBE 3 to 4% too low. Over both H and heavier atoms, 45 isotope shifts were 4.6% off. Most of the measured lines were read in abstracts, reviews and tables, and no mode in a gap of the host's bands was among them.", "known_error": "In 95 defects in oxides, nitrides and other crystals with wide gaps, a cell of about twice this size changed local modes by 0.5% on average and 2.6% at most, but for one that relaxed otherwise. A 2×2×2 k-mesh changed those of about 120 defects by 0.2% on average and 3% at most. Harder PAW files at 950 eV changed 115 defects' modes by 0.5% on average and 7% at most. Moving every atom changed three defects' by at most 0.2%. A mode near a band's edge can count as local in one cell and not in another, and one can be missed if it's weakly localised, above all in a gap, or if it lies mostly on a displaced neighbour. Under 1,000 cm⁻¹ HSE06's values, which come from its forces, are now and then rough. ", "definitions": "A local mode here lies outside the perfect crystal's phonon bands (over 1% above their top, or in a gap and 2.5% clear of them), and has at least 30% of its kinetic energy on the light atoms and their neighbours. The defect's other atoms may have modes of their own, which are given apart, and only where they were calculated and lie over 2% above the bands. The point group is that of the atoms within about 3 Å of the defect, to 0.05 Å. Modes that it makes degenerate are given as one, at their mean, since the cell's shape and its k-points can split them, and can lower the point group too. Wavenumbers are harmonic unless they're called anharmonic, and are for each element's commonest isotope. Whether a mode shows in infrared absorption or Raman scattering isn't calculated. A light atom's force constants and own wavenumbers are with every other atom held, along its three principal axes, and aren't lines of a spectrum. Its quartiles are those of the wavenumbers among which its kinetic energy along that axis is shared once all atoms move. Inside the host's bands these are rough, since they rest mostly on the perfect crystal's force constants, and are no sharp lines. A small v is a vacancy.", "structure_in_r²SCAN": {"shape": "One N lies between the sites, with 1 S at 1.74 Å and 2 Si at 1.76 to 1.77 Å. One S lies 0.92 Å from a 2-fold site of O, with 1 N at 1.74 Å and 2 Si at 2.19 to 2.32 Å. A 2-fold site of O is empty, 1.05 Å from the N and 2.70 Å from the S. Those two atoms are 1.74 Å apart.", "point_group": "C1", "atoms_Å": {"N#1": "0.000 0.000 0.000", "S#2": "-1.439 0.014 0.985", "Si#3": "1.241 -1.172 0.432", "Si#4": "-0.256 1.032 -1.412"}, "largest_force_left_eV/Å": 0.004}, "electrons_in_r²SCAN": {"net_spin_μB": 0, "least_gap_within_one_spin_at_the_k_point_eV": 3.66, "energies_of_other_net_spins_above_it_unrelaxed_eV": {"2 μB": 3.02}}, "top_of_the_host's_phonon_bands_in_r²SCAN": "1226 cm⁻¹, from the force constants of a perfect cell of 144 sites. Those lack the long-range field of the longest longitudinal optical waves, which may lie higher, or in a gap. Without that field a gap among the optical bands can also close, and a mode in it then isn't listed.", "local_modes": [{"r²SCAN_wavenumber_cm⁻¹": 945, "degeneracy": 1, "lies": "in the gap between the host's phonon bands, from 861 to 1062 cm⁻¹", "shares_of_its_kinetic_energy": {"N#1": 0.76, "Si#4": 0.08, "Si#3": 0.08}, "moves_for_a_longest_of_1": {"N#1": "-0.50 0.66 -0.56", "Si#3": "0.16 -0.16 0.05", "Si#4": "0.12 -0.12 0.16"}, "changes_of_bonds_with_those_moves": {"N#1–S#2": -0.13, "N#1–Si#3": 1.16, "N#1–Si#4": -1.12}, "direction_of_N#1's_move": "56° from the c axis", "isotopes_in_r²SCAN": [{"change": "¹⁵N in place of ¹⁴N at N#1", "wavenumber_cm⁻¹": 921, "shift_cm⁻¹": -24.1}], "by_method_cm⁻¹": {"r²SCAN": 945, "HSE06": 955, "PBEsol": 927, "RPBE": 924}, "methods'_range_as_%_of_their_mean": 3.3}], "light_atoms_in_r²SCAN": [{"atom": "N#1", "neighbours_Å": {"S#2": 1.744, "Si#3": 1.761, "Si#4": 1.768}, "principal_axes": [{"axis": "-0.48 0.66 -0.57", "force_constant_eV/Å²": 40.3, "own_wavenumber_cm⁻¹": 885, "quartiles_cm⁻¹": [940, 940, 940]}, {"axis": "-0.74 0.03 0.67", "force_constant_eV/Å²": 26.1, "own_wavenumber_cm⁻¹": 712, "quartiles_cm⁻¹": [670, 790, 810]}, {"axis": "-0.46 -0.75 -0.48", "force_constant_eV/Å²": 6.51, "own_wavenumber_cm⁻¹": 356, "quartiles_cm⁻¹": [260, 350, 400]}]}], "bonds_by_method_Å": {"N#1–S#2": {"r²SCAN": 1.744, "HSE06": 1.728, "PBEsol": 1.733, "RPBE": 1.748}}, "host_crystal": {"primitive_cell_Å": ["4.9192 0.0000 0.0000", "-2.4596 4.2602 0.0000", "0.0000 0.0000 5.4160"], "supercell_matrices": {"72 sites": [[-1, -2, -1], [1, 2, -1], [2, 0, -1]]}}, "run_times": ["r²SCAN relaxation, force constants and local modes, in VASP, in the small cell (72 atoms): 1,847 s on 16 vCPUs (Intel Xeon).", "HSE06 relaxation and displacements, in VASP, in the small cell (72 atoms): 2,838 s on 16 vCPUs (AMD EPYC).", "PBEsol relaxation and displacements, in VASP, in the small cell (72 atoms): 598 s on 16 vCPUs (AMD EPYC).", "RPBE relaxation and displacements, in VASP, in the small cell (72 atoms): 429 s on 16 vCPUs (AMD EPYC).", "r²SCAN single point at another spin, in VASP, in the small cell (72 atoms): 88 s on 16 vCPUs (AMD EPYC)."]}